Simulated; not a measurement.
{"series": "Paramagnetic defects on a site of Y in bixbyite Y₂O₃, at the charge -3", "what_changes": "what is there (a small v is a vacancy)", "about": "These values are gathered from the members' own records, and the series may have further members that aren't given here. A pair of members is compared in the methods that have both. The methods disagree on it if two put it in opposite orders, each by more than any stated margin, and it's otherwise too close to tell if one is within that margin. Signs are counted likewise. A percentage is null where the mean size is within the margin. Agreement between methods doesn't show that they're right.", "quantities": [{"quantity": "the principal hyperfine coupling of ¹⁷O, for the shell and along the axis where it's largest in HSE06, in MHz", "methods_and_checks": ["These are calculated by DFT in VASP, in HSE06, a dielectric-dependent PBE0, r²SCAN and PBEsol, all at HSE06's static structure, with no spin–orbit coupling. Even in the hybrids, a small isotropic part can be off by tens of per cent or more for that reason, as each record's tests on radicals show. Each cell has one k-point. For the same spin density a coupling goes as 1/S. Against measured couplings, HSE06's median error in size was 7% for nuclei other than transition-metal guests' own, which passed our check, and 39% for those, which missed it: d³ and d⁵ ions were too small, and the d⁷ and d⁸ ions of Co, Ni and Cu too large."], "members": [{"member": "Bi_Y, S = 1/2", "note": "on site 1 of Y's 2 kinds (6 O at a mean 2.28 Å in the crystal); never the lowest charge", "HSE06": -69.0, "DD-PBE0": -69.6, "r²SCAN": -73.8, "PBEsol": -63.0}, {"member": "Sb_Y, S = 1/2", "note": "on site 2 of Y's 2 kinds (6 O at a mean 2.28 Å in the crystal); never the lowest charge", "HSE06": -50.5, "DD-PBE0": -50.8, "r²SCAN": -56.7, "PBEsol": -45.7}], "agreement": {"margin": 1.0, "all methods": {"on_each_member's_sign": {"agree": 2, "disagree": 0}, "on_each_pair's_order": {"agree": 1, "disagree": 0}}, "DD-PBE0 against HSE06": {"on_each_member's_sign": {"agree": 2, "disagree": 0}, "on_each_pair's_order": {"agree": 1, "disagree": 0}, "mean_difference": -0.45, "mean_absolute_difference_as_percent_of_the_mean_size": 0.8, "mean_absolute_difference_in_changes_between_members_as_percent_of_their_mean_size": 1.6}, "r²SCAN against HSE06": {"on_each_member's_sign": {"agree": 2, "disagree": 0}, "on_each_pair's_order": {"agree": 1, "disagree": 0}, "mean_difference": -5.5, "mean_absolute_difference_as_percent_of_the_mean_size": 9.2, "mean_absolute_difference_in_changes_between_members_as_percent_of_their_mean_size": 7.6}, "PBEsol against HSE06": {"on_each_member's_sign": {"agree": 2, "disagree": 0}, "on_each_pair's_order": {"agree": 1, "disagree": 0}, "mean_difference": 5.4, "mean_absolute_difference_as_percent_of_the_mean_size": 9.0, "mean_absolute_difference_in_changes_between_members_as_percent_of_their_mean_size": 6.5}}}, {"quantity": "the principal hyperfine coupling of ⁸⁹Y, for the shell and along the axis where it's largest in HSE06, in MHz", "methods_and_checks": ["These are calculated by DFT in VASP, in HSE06, a dielectric-dependent PBE0, r²SCAN and PBEsol, all at HSE06's static structure, with no spin–orbit coupling. Even in the hybrids, a small isotropic part can be off by tens of per cent or more for that reason, as each record's tests on radicals show. Each cell has one k-point. For the same spin density a coupling goes as 1/S. Against measured couplings, HSE06's median error in size was 7% for nuclei other than transition-metal guests' own, which passed our check, and 39% for those, which missed it: d³ and d⁵ ions were too small, and the d⁷ and d⁸ ions of Co, Ni and Cu too large."], "members": [{"member": "Bi_Y, S = 1/2", "note": "on site 1 of Y's 2 kinds (6 O at a mean 2.28 Å in the crystal); never the lowest charge", "HSE06": -19.2, "DD-PBE0": -19.4, "r²SCAN": -17.8, "PBEsol": -19.1}, {"member": "Sb_Y, S = 1/2", "note": "on site 2 of Y's 2 kinds (6 O at a mean 2.28 Å in the crystal); never the lowest charge", "HSE06": -7.21, "DD-PBE0": -7.28, "r²SCAN": -6.31, "PBEsol": -8.22}], "agreement": {"margin": 1.0, "all methods": {"on_each_member's_sign": {"agree": 2, "disagree": 0}, "on_each_pair's_order": {"agree": 1, "disagree": 0}}, "DD-PBE0 against HSE06": {"on_each_member's_sign": {"agree": 2, "disagree": 0}, "on_each_pair's_order": {"agree": 1, "disagree": 0}, "mean_difference": -0.135, "mean_absolute_difference_as_percent_of_the_mean_size": 1.0, "mean_absolute_difference_in_changes_between_members_as_percent_of_their_mean_size": 1.1}, "r²SCAN against HSE06": {"on_each_member's_sign": {"agree": 2, "disagree": 0}, "on_each_pair's_order": {"agree": 1, "disagree": 0}, "mean_difference": 1.15, "mean_absolute_difference_as_percent_of_the_mean_size": 8.7, "mean_absolute_difference_in_changes_between_members_as_percent_of_their_mean_size": 4.2}, "PBEsol against HSE06": {"on_each_member's_sign": {"agree": 2, "disagree": 0}, "on_each_pair's_order": {"agree": 1, "disagree": 0}, "mean_difference": -0.455, "mean_absolute_difference_as_percent_of_the_mean_size": 4.2, "mean_absolute_difference_in_changes_between_members_as_percent_of_their_mean_size": 9.3}}}]}